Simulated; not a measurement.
{"reaction": "Ir(hfac)(CO) + SiH4 → IrH(SiH3)(hfac)(CO)", "what": "Oxidative addition in the gas: the metal inserts into the Si–H bond of SiH4.", "abbreviations": {"hfac": "hexafluoroacetylacetonate, C5HO2F6"}, "about": "One reaction of two uncharged molecules in the gas. The first is a precursor for atomic layer or chemical vapour deposition, a fragment of one or the product of its earlier exchanges, and the other a co-reactant, etchant, by-product or radical that it may meet. Such reactions run where doses overlap, and are only analogues of those on a surface. The reaction was listed by rule, so the same pair may react faster in another way, and its molecules may never have been made. Each is taken as a monomer, though some, such as BH3 and many of Al's, dimerise. Formulas show which atoms are joined, and no multiple bonds.", "method": {"program": "PySCF 2.15.1, in Gaussian basis sets with density fitting. Elements beyond Kr have scalar-relativistic core potentials, and lighter ones no relativity.", "search": "The learned potential OrbMol-v2 searched each molecule's shapes, conformers and spins. It sought the path from random guesses with the bonds half made, and by drawing the free molecules together, and followed each saddle down on both sides. Isomers of one complex are taken to interconvert freely.", "structures": "The lowest few forms of each molecule and the lowest path's saddles were relaxed in ωB97X-D3(BJ), in def2-TZVP with def2-SVP on C and H. So were that path's intermediates, and the reactants' complex and the deepest one where the potential binds them by over 34 kJ/mol, in one whole spin. That functional also gave the harmonic vibrations (by finite differences), the dipoles, the Mayer bond orders and the Hirshfeld charges, whose free atoms are spherical, spin-restricted Hartree–Fock ones.", "energies": "Single points on those structures in def2-TZVPD, with no counterpoise correction. ωB97M-V is the main method, and each molecule has the spin that is lowest in it. Open shells are unrestricted, and so is a singlet saddle, pair's complex or molecule with a partly filled d shell, where ωB97X-D3(BJ) finds that lower. Those states were tested for stability only in that functional, from which the others start. The d⁰ molecules of Cr, Ru and Os were tested too, unless a doubt says otherwise, but are taken as open shells only where all four functionals prefer that by 8 kJ/mol or more, since exact exchange favours it. Other singlet molecules are restricted and untested. r²SCAN has no exact exchange, and usually puts barriers too low. Spin–orbit coupling is left out, but for the levels of free O, OH and halogen atoms, which are from separate first-order PBE0 runs in our DFT code.", "thermal_terms": "Ideal gases at 1 bar, of rigid rotors with unscaled harmonic vibrations, each in one conformer. The entropy of modes under about 100 cm⁻¹ is damped by Grimme's formula. All the methods share these terms.", "rates": "Transition-state theory from the free reactants over each saddle, with Eckart's tunnelling. That is in series with their meeting, as hard spheres 5 Å across, and with the products' parting, by detailed balance with such a meeting (or for a single product, with its falling apart at kT/h). They're forward rates, in the limit of high pressure, with any complex in a steady state. An error of 10 kJ/mol changes one eightfold at 300 °C. The shared entropies' error can be tenfold too, and isn't in the spread."}, "known_errors": ["Against measurements on small molecules, ωB97M-V missed three of our five marks. Its reaction enthalpies are off by 7 kJ/mol on average (8%) in 27 cases with no transition metal, which passed, and by 20 (24%) in 14 with one, which missed. Its 16 rates of abstraction are off threefold on average, which passed. Its 12 other rates are off twentyfold, and their changes between like cases by 106%, which missed. The worst are its only two of transition metals: Ti(NMe2)4 with NH3 is ten million times too slow, for no known reason, and Fe(CO)4 with H2, which changes spin, 20,000 times too fast. Its 20 activation energies are off by 7 kJ/mol (42%), which missed. In that order CCSD(T), which lacks that Ti case, is off by 6%, 16%, elevenfold, eightfold and 21%. Four more cases have no calculated rate. Nearly all the rates are of silanes and germanes, and none is of Mo, W, Ru, Rh or Ir, nor of an exchange between centres, a silylation, an addition to an oxo or a transfer of O.", "In 47 random cases with a rate, most of them small, a separate search from other random starts gave one over ten times higher in 1 (2%), by 300,000 times, and over ten times lower in 2.", "DFT refines only the potential's lowest saddle for a stage, unless that fails. "], "molecules": {"Ir(hfac)(CO)": {"spin": "singlet", "charges_e": ["Ir +0.16"], "dipole_D": 1.16, "symmetry_number": 1}, "SiH4": {"spin": "singlet", "reacting_bonds": ["Si–H 1.48 Å, order 0.96"], "charges_e": ["Si +0.29"], "dipole_D": 0.0, "symmetry_number": 12}, "IrH(SiH3)(hfac)(CO)": {"spin": "singlet", "reacting_bonds": ["Ir–Si 2.30 Å, order 1.08", "Ir–H 1.57 Å, order 0.85"], "charges_e": ["Ir +0.15"], "dipole_D": 0.36, "symmetry_number": 1}}, "the_parted_bond_in_the_product": "Si–H 2.39 Å, order 0.12", "reaction_enthalpy_at_298_K_kJ_mol": {"ωB97M-V": -248.6, "PW6B95-D3(BJ)": -242.1, "PBE0-D3(BJ)": -256.4, "r²SCAN-D4": -259.5, "range": "17.4 kJ/mol, 7% of their mean size", "signs": "agree"}, "of_which_zero_point_kJ_mol": 9.3, "reaction_entropy_at_298_K_J_mol_K": -136.2, "ωB97M-V_reaction_free_energy_at_1_bar_kJ_mol": {"100 °C": -197.1, "200 °C": -182.6, "300 °C": -168.2, "400 °C": -153.9}, "paths": [{"whole_spin": "singlet", "tries": 72, "path": "The lowest found. A lower one may exist.", "stages": [{"no_barrier": "On the potential the free reactants can fall together into the product with no barrier. ωB97X-D3(BJ) single points at 23 places on that approach, from +3 to -276 kJ/mol over those molecules in their lowest spins, show none over 4 kJ/mol, though one between two of them wouldn't show, and that functional and basis tend to bind more than ωB97M-V does."}]}], "rates": {"no_saddle": "The methods enter only by the reaction's free energy, so their agreement says nothing of the rate's error.", "°C": [100, 200, 300, 400], "log10_rate_constant_cm3_per_molecule_and_s": {"hard spheres": [-9.4, -9.3, -9.3, -9.3]}, "ωB97M-V_log10_chance_per_collision": [0.0, 0.0, 0.0, 0.0], "ωB97M-V_limited_at_300_°C_by": "the reactants' meeting, so this is only a ceiling, and the need to line up can make the real rate far lower"}, "doubts": ["A single product has to lose its energy in collisions, so at a reactor's low pressure the rate can be far lower, or the product may fall apart in another way."], "run_times": ["search over shapes, conformers and spins, with the learned potential OrbMol-v2, 3 runs (5 to 22 atoms): 13 to 85 s each on 4 vCPUs (AMD EPYC, Intel Xeon).", "ωB97X-D3(BJ) relaxations and vibrations, and single points in four functionals, in PySCF (17 atoms): 5,385 s on 16 vCPUs (Intel Xeon).", "ωB97X-D3(BJ) relaxations and vibrations, and single points in four functionals, in PySCF (5 atoms): 24 s on 4 vCPUs (AMD EPYC).", "ωB97X-D3(BJ) relaxations and vibrations, and single points in four functionals, in PySCF (22 atoms): 3,820 s on 32 vCPUs (Intel Xeon).", "search for a reaction's path, with the learned potential OrbMol-v2 (22 atoms): 742 s on 16 vCPUs (AMD EPYC).", "ωB97X-D3(BJ) single points along a path, in PySCF (22 atoms): 2,407 s on 32 vCPUs (AMD EPYC)."]}